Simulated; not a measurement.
{"reaction": "SiCl4 + HN(CH3)2 → SiCl3N(CH3)2 + HCl", "what": "Protolysis in the gas: the N(CH3)2 of HN(CH3)2 takes the place of Cl on Si, and that leaves with its H.", "about": "One reaction of two uncharged molecules in the gas. The first is a precursor for atomic layer or chemical vapour deposition, a fragment of one or the product of its earlier exchanges, and the other a co-reactant, etchant, by-product or radical that it may meet. Such reactions run where doses overlap, and are only analogues of those on a surface. The reaction was listed by rule, so the same pair may react faster in another way, and its molecules may never have been made. Each is taken as a monomer, though some, such as BH3 and many of Al's, dimerise. Formulas show which atoms are joined, and no multiple bonds.", "method": {"program": "PySCF 2.15.1, in Gaussian basis sets with density fitting. Elements beyond Kr have scalar-relativistic core potentials, and lighter ones no relativity.", "search": "The learned potential OrbMol-v2 searched each molecule's shapes, conformers and spins. It sought the path from random guesses with the bonds half made, and by drawing the free molecules together, and followed each saddle down on both sides. Isomers of one complex are taken to interconvert freely.", "structures": "The lowest few forms of each molecule and the lowest path's saddles were relaxed in ωB97X-D3(BJ), in def2-TZVP with def2-SVP on C and H. So were that path's intermediates, and the reactants' complex and the deepest one where the potential binds them by over 34 kJ/mol, in one whole spin. That functional also gave the harmonic vibrations (by finite differences), the dipoles, the Mayer bond orders and the Hirshfeld charges, whose free atoms are spherical, spin-restricted Hartree–Fock ones.", "energies": "Single points on those structures in def2-TZVPD, with no counterpoise correction. ωB97M-V is the main method, and each molecule has the spin that is lowest in it. Open shells are unrestricted, and so is a singlet saddle, pair's complex or molecule with a partly filled d shell, where ωB97X-D3(BJ) finds that lower. Those states were tested for stability only in that functional, from which the others start. The d⁰ molecules of Cr, Ru and Os were tested too, unless a doubt says otherwise, but are taken as open shells only where all four functionals prefer that by 8 kJ/mol or more, since exact exchange favours it. Other singlet molecules are restricted and untested. r²SCAN has no exact exchange, and usually puts barriers too low. Spin–orbit coupling is left out, but for the levels of free O, OH and halogen atoms, which are from separate first-order PBE0 runs in our DFT code.", "CCSD(T)": "On restricted Hartree–Fock orbitals with a frozen core, in def2-TZVPP, plus MP2's change on going to def2-QZVPP. It isn't extrapolated to a complete basis. Transition metals' outer s and p shells, and the d shells of Ga to Br and In to I, are correlated in these valence bases with no counterpoise correction, which overbinds their saddles and complexes (by up to 26 kJ/mol, or 39%, in a few tests in MP2).", "thermal_terms": "Ideal gases at 1 bar, of rigid rotors with unscaled harmonic vibrations, each in one conformer. The entropy of modes under about 100 cm⁻¹ is damped by Grimme's formula. All the methods share these terms.", "rates": "Transition-state theory from the free reactants over each saddle, with Eckart's tunnelling. That is in series with their meeting, as hard spheres 5 Å across, and with the products' parting, by detailed balance with such a meeting (or for a single product, with its falling apart at kT/h). They're forward rates, in the limit of high pressure, with any complex in a steady state. An error of 10 kJ/mol changes one eightfold at 300 °C. The shared entropies' error can be tenfold too, and isn't in the spread."}, "known_errors": ["Against measurements on small molecules, ωB97M-V missed three of our five marks. Its reaction enthalpies are off by 7 kJ/mol on average (8%) in 27 cases with no transition metal, which passed, and by 20 (24%) in 14 with one, which missed. Its 16 rates of abstraction are off threefold on average, which passed. Its 12 other rates are off twentyfold, and their changes between like cases by 106%, which missed. The worst are its only two of transition metals: Ti(NMe2)4 with NH3 is ten million times too slow, for no known reason, and Fe(CO)4 with H2, which changes spin, 20,000 times too fast. Its 20 activation energies are off by 7 kJ/mol (42%), which missed. In that order CCSD(T), which lacks that Ti case, is off by 6%, 16%, elevenfold, eightfold and 21%. Four more cases have no calculated rate. Nearly all the rates are of silanes and germanes, and none is of Mo, W, Ru, Rh or Ir, nor of an exchange between centres, a silylation, an addition to an oxo or a transfer of O.", "In 47 random cases with a rate, most of them small, a separate search from other random starts gave one over ten times higher in 1 (2%), by 300,000 times, and over ten times lower in 2.", "DFT refines only the potential's lowest saddle for a stage, unless that fails. "], "molecules": {"SiCl4": {"spin": "singlet", "reacting_bonds": ["Si–Cl 2.02 Å, order 1.25"], "charges_e": ["Si +0.34"], "dipole_D": 0.01, "symmetry_number": 12}, "HN(CH3)2": {"spin": "singlet", "reacting_bonds": ["H–N 1.01 Å, order 0.98"], "dipole_D": 1.07, "symmetry_number": 1}, "SiCl3N(CH3)2": {"spin": "singlet", "reacting_bonds": ["Si–N 1.68 Å, order 1.27"], "charges_e": ["Si +0.38"], "dipole_D": 2.63, "symmetry_number": 1}, "HCl": {"spin": "singlet", "reacting_bonds": ["H–Cl 1.28 Å, order 0.99"], "dipole_D": 1.26, "symmetry_number": 1}}, "reaction_enthalpy_at_298_K_kJ_mol": {"ωB97M-V": 7.8, "PW6B95-D3(BJ)": 10.8, "PBE0-D3(BJ)": 10.7, "r²SCAN-D4": 12.1, "CCSD(T)": 4.9, "range": "7.2 kJ/mol, 78% of their mean size", "signs": "agree"}, "of_which_zero_point_kJ_mol": -11.2, "reaction_entropy_at_298_K_J_mol_K": -1.4, "ωB97M-V_reaction_free_energy_at_1_bar_kJ_mol": {"100 °C": 8.8, "200 °C": 9.5, "300 °C": 10.0, "400 °C": 10.5}, "paths": [{"whole_spin": "singlet", "tries": 192, "path": "The lowest found. A lower one may exist.", "stages": [{"saddle_between": "the reactants' complex and the products' complex, by descents on the potential, whose saddle is like this one", "imaginary_mode_cm-1": "140i", "enthalpy_over_the_free_reactants_at_298_K_kJ_mol": {"ωB97M-V": 30.5, "PW6B95-D3(BJ)": 36.2, "PBE0-D3(BJ)": 26.7, "r²SCAN-D4": 27.9, "CCSD(T)": 33.2, "range": "9.5 kJ/mol, 31% of their mean size", "signs": "agree"}, "of_which_zero_point_kJ_mol": 3.2, "entropy_at_298_K_J_mol_K": -166.6, "parting": ["Si–Cl 2.96 Å, order 0.28", "H–N 1.10 Å, order 0.69"], "forming": ["Si–N 1.83 Å, order 0.91", "H–Cl 1.78 Å, order 0.39"], "charge_on_the_first_reactants_atoms_e": -0.33, "structure_Å": "Cl 0.00 0.00 0.00; Si -0.03 -1.21 -1.60; Cl -2.74 -0.06 -1.93; Cl -1.06 -2.92 -1.46; Cl 1.93 -1.81 -1.82; C -0.21 -1.22 -4.37; H -0.93 -2.03 -4.24; H -0.47 -0.63 -5.26; H 0.81 -1.63 -4.48; N -0.27 -0.33 -3.18; H -1.31 -0.04 -3.00; C 0.57 0.89 -3.32; H 1.63 0.61 -3.36; H 0.27 1.41 -4.24; H 0.38 1.54 -2.46"}]}], "rates": {"°C": [100, 200, 300, 400], "log10_rate_constant_cm3_per_molecule_and_s": {"ωB97M-V": [-19.5, -18.4, -17.7, -17.2], "PW6B95-D3(BJ)": [-20.2, -19.1, -18.3, -17.7], "PBE0-D3(BJ)": [-18.9, -18.0, -17.4, -16.9], "r²SCAN-D4": [-19.1, -18.1, -17.5, -17.0], "CCSD(T)": [-19.8, -18.7, -18.0, -17.4], "range": [1.3, 1.1, 0.9, 0.8]}, "ωB97M-V_log10_chance_per_collision": [-10.0, -9.1, -8.4, -7.9], "ωB97M-V_limited_at_300_°C_by": "a saddle", "ωB97M-V_tunnelling_factor_at_the_highest_saddle": [1.0, 1.0, 1.0, 1.0]}, "run_times": ["search over shapes, conformers and spins, with the learned potential OrbMol-v2, 4 runs (2 to 13 atoms): 10 to 25 s each on 4 vCPUs (AMD EPYC, Intel Xeon).", "ωB97X-D3(BJ) relaxations and vibrations, and single points in four functionals, in PySCF, 2 runs (5 to 13 atoms): 105 to 510 s each on 8 vCPUs (AMD EPYC).", "ωB97X-D3(BJ) relaxations and vibrations, and single points in four functionals, in PySCF, 2 runs (2 to 10 atoms): 8 to 95 s each on 4 vCPUs (AMD EPYC).", "search for a reaction's path, with the learned potential OrbMol-v2, 2 runs (15 atoms): 312 to 484 s each on 16 vCPUs (AMD EPYC, Intel Xeon).", "ωB97X-D3(BJ) saddle search and vibrations, and single points in four functionals, in PySCF (15 atoms): 1,452 s on 8 vCPUs (AMD EPYC).", "CCSD(T) in a triple-zeta basis, and MP2 in that and a quadruple-zeta one, in PySCF (15 atoms): 1,911 s on 32 vCPUs (AMD EPYC).", "CCSD(T) in a triple-zeta basis, and MP2 in that and a quadruple-zeta one, in PySCF (5 atoms): 164 s on 8 vCPUs (AMD EPYC).", "CCSD(T) in a triple-zeta basis, and MP2 in that and a quadruple-zeta one, in PySCF, 2 runs (2 to 10 atoms): 4 to 91 s each on 4 vCPUs (AMD EPYC).", "CCSD(T) in a triple-zeta basis, and MP2 in that and a quadruple-zeta one, in PySCF (13 atoms): 1,165 s on 16 vCPUs (AMD EPYC)."]}